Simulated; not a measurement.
{"formula": "Cu5Ga", "space_group": "P-62m", "property": "plasma frequency and Fermi velocity", "method": {"name": "r²SCAN", "program": "The DFT code and BoltzTraP2 26.3.1", "known_error": "In our tests on 28 metals, its plasma frequencies missed the measured ones by 13% in the median and were mostly too high, most of all in the magnets Fe and FeSn, at 1.7 and 2.6 times the measured."}, "notes": ["BoltzTraP2 interpolated the bands from 243 irreducible k-points. The sums over the Fermi surface are at 300 K, without spin–orbit coupling. The plasma frequency is Drude's, unscreened. All electrons are taken to have one mean free path λ, which isn't calculated. Correlations that make electrons heavier are left out."], "structure": {"cell": {"a": 4.433, "c": 4.188}, "sites": [["Cu", "2c", "1/3", "2/3", 0], ["Cu", "3g", 0.335, 0, 0.5], ["Ga", "1a", 0, 0, 0]], "relaxed_in": "r²SCAN", "starting_structure": "a guess, made by putting other elements into another crystal's structure, and relaxing or resizing it with learned potentials"}, "values": {"plasma_frequency_eV": 8.06, "rms_fermi_velocity_1e5_m_per_s": 10.6, "resistivity_times_mean_free_path_1e-16_ohm_m2": 8.26, "lowest_plasma_frequency_eV": 7.58, "highest_plasma_frequency_eV": 8.94, "resistivity_times_mean_free_path_along_best_axis_1e-16_ohm_m2": 6.87, "resistivity_times_mean_free_path_along_worst_axis_1e-16_ohm_m2": 9.19}, "ground_state": {"method": "r²SCAN", "program": "dft", "energy_above_hull_meV_per_atom": 0, "magnetic_order": "none"}, "notes_on_the_results": {"notes": ["The plasma frequency is 7.58 eV in the ab plane and 8.94 along c, with a root mean square of 8.06. On their own k-mesh, these sums have 0.26 states per eV and atom at the Fermi level.", "The resistivity times λ is 9.19 × 10⁻¹⁶ Ω m² in the ab plane and 6.87 along c, with a harmonic mean of 8.26."]}, "run_times": {"this_property": ["r²SCAN single point with band energies, 3 runs (6 atoms, 810 k-points): from 10 s (bands at 96 k-points) to 29 s (bands at 320 k-points) on 4 vCPUs (AMD EPYC), summing to 60 s.", "BoltzTraP2, band interpolation and Boltzmann transport, 2 runs (6 atoms, 4 bands): 10 s (96 irreducible k-points) and 11 s (243 irreducible k-points) on 4 vCPUs (Intel Xeon).", "Together these used 5.4 vCPU-minutes."]}}